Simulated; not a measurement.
{"formula": "HfZrB3", "space_group": "Cmcm", "property": "orbital make-up of the electronic states", "method": {"name": "r²SCAN, with Löwdin's projections of the states", "program": "our DFT code", "known_error": "In our tests on 61 crystals, our DFT code and VASP agreed within 0.05 eV on a centre and 1 point on a share nine times in ten, but another choice of orbitals often changes a share by 10 to 60% of itself, and typically moves a centre by 0.1 eV, or by 0.3 for an early metal's d and 0.7 for a metal's p."}, "notes": ["Our DFT code projects the states on free atoms' orbitals, made orthogonal by Löwdin's method, and our own script averages over energy, so counts and shares are approximate.", "A shell's centre is the mean energy of the middle 80% of its filled states, over all its element's atoms, and its marks are the means around their 10% and 90% points. Its count includes its share of the bonds, so a formally empty shell has one too.", "Energies are from the Fermi level, and states are counted down to −17 eV. A shell may have gaps between its marks, so its centre is a mean and needn't be a level. Weight in a distant band can pull a mark far out, and the centre too.", "Densities of states are of both spins, and are converged to about 5%, except beside narrow peaks and in dips. Those at the Fermi level are averaged over about 0.1 eV, so beside a steep edge they take in its tail.", "The rest of the states lies in shells that aren't named, such as most elements' outer s, or in no orbital, as between the atoms. Most metals' empty p shells aren't projected on, so their neighbours' counts and shares take in part of that weight.", "These states are calculated without spin–orbit coupling, which would split Hf 5d."], "structure": {"cell": {"a": 3.522, "b": 20.188, "c": 3.187}, "sites": [["Hf", "4c", 0, 0.2027, 0.25], ["Zr", "4c", 0, 0.9318, 0.25], ["B", "4c", 0, 0.3388, 0.25], ["B", "4c", 0, 0.5227, 0.25], ["B", "4c", 0, 0.6142, 0.25]], "relaxed_in": "r²SCAN", "starting_structure": "a guess, made by putting other elements into another crystal's structure, and relaxing or resizing it with learned potentials"}, "values": {"filled_shells": {"Hf 5d": {"electrons_per_atom": 3.0, "centre_eV": -2.18, "lower_mark_eV": -6.7, "upper_mark_eV": -0.3}, "Zr 4d": {"electrons_per_atom": 2.9, "centre_eV": -3.24, "lower_mark_eV": -8.7, "upper_mark_eV": -0.8}, "B 2p": {"electrons_per_atom": 2.5, "centre_eV": -3.98, "lower_mark_eV": -8.4, "upper_mark_eV": -1.6}}, "states_at_the_fermi_level_per_eV_per_atom": 0.23, "mean_states_per_eV_per_atom_in_ranges_from_the_fermi_level": {"−1.5 to 0 eV": 0.33, "−0.3 to 0 eV": 0.39, "0 to 0.3 eV": 0.2, "0 to 1.5 eV": 0.16}, "shares_at_the_fermi_level_percent": {"Hf 5d": 52, "Zr 4d": 26, "B 2p": 18, "the rest": 4}, "states_at_the_fermi_level_per_eV_per_atom_of_its_element": {"Hf 5d": 0.59, "Zr 4d": 0.29, "B 2p": 0.069}}, "ground_state": {"method": "r²SCAN", "program": "our DFT code", "energy_above_hull_meV_per_atom": 16, "magnetic_order": "none"}, "notes_on_the_results": {"notes": ["Within 1.5 eV of the Fermi level the density of states, per eV and atom and averaged over about 0.1 eV, is highest (0.57) at −0.30 eV. It stays above half of that from −0.58 to −0.08 eV. Within 1.5 eV of the Fermi level it is lowest (0.12) at +0.90 eV."]}, "run_times": {"this_property": ["Our DFT code, r²SCAN single point with density of states (10 atoms, 1,100 k-points, 7,581-point k-mesh for the density of states): 42 s on 16 vCPUs (AMD EPYC)."]}}